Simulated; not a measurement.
{"title": "Ordered monolayers of R–COOH (R = pentafluorophenyl) on bare monoclinic ZrO₂(-111)", "method": "Plane-wave PAW DFT in VASP 6.6.1, at 0 K with no vibrations. rev-vdW-DF2 relaxed the structures, and r²SCAN+rVV10, optB88-vdW and BEEF-vdW are single points on those. The three vdW-DFs use VASP's recommended PAW datasets at 500 eV, and r²SCAN+rVV10 harder ones at 600 eV. The single points have real-space projectors, a dipole correction and on a metal a finer mesh of k-points than the relaxations. Smearing is Gaussian, of 0.15 eV on a metal and otherwise 0.03, and energies are extrapolated to none. At each density, rigid molecules with extended chains were packed from random starts, the learned potential PET-MAD-S with D3 relaxed and varied the best of those, and DFT relaxed the lowest few. The free molecule is the lowest of up to four conformers, with its chain extended. A second search on the potential began from the lowest arrangements of the heads and their protons that it had found with ethyl tails.", "known_errors": "This kind of calculation missed our marks against measured monolayers, each of which was compared at its measured density, or else at the one with the lowest energy per molecule. For 33 layers the change of work function was off by 0.5 to 0.6 eV (69 to 87%, by the functional), mostly too negative, which is about as poor as guessing one value. Only 8 of those were measured from a clean face, and there rev-vdW-DF2 was off by 0.4 eV (56%). The tilts of 22 were off by 23° (109%), mostly too large. The thicknesses of 13 were off by 18%, and the densities of 18 by 19%, both mostly too small. The energies are unchecked. A second, harder search of 55 random layers found a packing over 0.1 eV lower for 3 of them, by up to 0.3 eV (16%). It moved their changes of work function, which depend strongly on the packing, by about 0.14 eV (12%) on average, and by up to 1.6 eV. Finer k-points moved 16 layers' energies by at most 0.02 eV (0.3% on average). The layer is a perfect crystal with at most three molecules in its cell, on a flat face. So small a cell can space the heads unevenly, which overstates a layer's crowding. A real layer has disordered chains, domains and pinholes, and may rebuild the face, as thiolates do on Cu, Ag and Au by binding adatoms. The search started from the stated form of the head, with acidic protons free to move, so another form may be lower. No barrier to forming the layer, or to its falling apart, was calculated. The energies leave out the entropy that a gas loses on binding, and any solvent, so they don't by themselves say which density forms. ", "face": {"name": "bare monoclinic ZrO₂(-111)", "made": "The slab was cut from the bulk crystal, with 3 trilayers, of which the lowest is held. Its back is bare and relaxed. It keeps the lattice constants of r²SCAN+rVV10, and was relaxed again in each layer's own cell."}, "molecule": {"formula": "C₇HF₅O₂", "smiles": "OC(=O)c1c(F)c(F)c(F)c(F)c1F", "R": "pentafluorophenyl"}, "equation": "R–COOH → RCOO* + H*", "notation": "* marks what is on the face, and a negative energy is downhill from the clean face and the gas. The H* is on one of the face's anions. A tilt is from the face's normal, and the thickness runs from the clean face's highest atom to each molecule's highest, both other than H, and is averaged over the cell's molecules. The change of work function is that of the vacuum level over the face, against that under the slab. It leaves out band bending.", "layers": [{"molecules_per_nm²": 3.38, "area_per_molecule_Å²": 29.6, "molecules_in_the_cell": 3, "k_points": "2×3", "energy_of_the_equation_per_molecule_eV": {"rev-vdW-DF2": -2.63, "r²SCAN+rVV10": -2.96, "optB88-vdW": -2.92, "BEEF-vdW": -2.27}, "energy_per_area_in_rev-vdW-DF2_eV_per_nm²": -8.9, "change_of_work_function_eV": {"rev-vdW-DF2": -0.13, "r²SCAN+rVV10": -0.14, "optB88-vdW": -0.11, "BEEF-vdW": 0.0}, "tilt_of_each_tail_degrees": [9, 9, 19], "thickness_Å": 7.1, "each_molecule's_bonds_to_the_face_Å": ["O–Zr 2.23, O–Zr 2.34", "O–Zr 2.22, O–Zr 2.25", "O–Zr 2.24, O–Zr 2.27"], "packings_relaxed_with_the_potential": 478, "DFT's_other_packings_above_it_eV_per_molecule": [0.03, 0.15]}, {"molecules_per_nm²": 2.25, "area_per_molecule_Å²": 44.3, "molecules_in_the_cell": 1, "k_points": "3×3", "energy_of_the_equation_per_molecule_eV": {"rev-vdW-DF2": -2.67, "r²SCAN+rVV10": -3.0, "optB88-vdW": -2.95, "BEEF-vdW": -2.28}, "energy_per_area_in_rev-vdW-DF2_eV_per_nm²": -6.0, "change_of_work_function_eV": {"rev-vdW-DF2": -0.38, "r²SCAN+rVV10": -0.38, "optB88-vdW": -0.37, "BEEF-vdW": -0.29}, "tilt_of_each_tail_degrees": [50], "thickness_Å": 5.1, "each_molecule's_bonds_to_the_face_Å": ["O–Zr 2.18, O–Zr 2.27"], "packings_relaxed_with_the_potential": 192, "DFT's_other_packings_above_it_eV_per_molecule": [0.02, 0.07, 0.08]}], "between_the_densities": {"molecules_per_nm²_with_the_lowest_energy_per_molecule": {"rev-vdW-DF2": 2.25, "r²SCAN+rVV10": 2.25, "optB88-vdW": 2.25, "BEEF-vdW": 2.25}, "one_density_is_within_0.05_eV_of_the_lowest_in_every_method": true, "energy_of_each_added_molecule_eV": {"from 2.25 to 3.38 per nm²": {"rev-vdW-DF2": -2.6, "r²SCAN+rVV10": -2.9, "optB88-vdW": -2.8, "BEEF-vdW": -2.3}}, "note": "An added molecule's energy is a small difference between two layers, which magnifies their errors several times."}, "structure_of_one_layer": {"molecules_per_nm²": 3.38, "cell_Å": [[6.989, 11.115, 0.0], [-5.65, 3.705, 0.0], [0.0, 0.0, 36.0]], "atoms_Å": ["O 2.35 6.94 1.00 held", "O -0.62 7.85 1.45 held", "O -1.21 4.24 1.54 held", "Zr -1.77 9.76 1.90 held", "O 2.58 4.36 1.93 held", "Zr -1.82 6.30 2.15 held", "Zr 0.66 3.83 2.43 held", "O -3.85 5.73 2.14 held", "Zr -5.06 4.06 2.43 held", "O 0.23 5.85 2.95 held", "O 0.11 9.67 3.15 held", "O 2.94 6.80 3.50 held", "O -1.89 6.67 4.14", "O 1.05 3.91 4.52", "O -5.40 4.03 4.75", "Zr -0.11 5.78 5.07", "O -1.40 4.17 5.22", "Zr 0.40 9.72 5.33", "Zr 2.96 7.25 5.52", "O -1.55 9.12 5.58", "Zr -2.84 7.55 5.79", "O -3.85 5.60 6.11", "O 1.64 5.67 6.32", "O -1.13 6.61 6.67", "O 0.39 10.15 7.40", "O 3.30 7.23 7.73", "O -3.12 7.53 7.96", "Zr -4.17 5.48 8.26", "O -5.40 3.89 8.59", "Zr 1.96 5.78 8.53", "Zr -1.13 6.93 8.71", "O 0.04 5.15 8.72", "Zr -0.52 11.11 8.99", "O -1.66 9.09 9.53", "O -2.39 5.42 9.36", "O 0.46 2.69 9.93", "O -3.97 3.23 1.00 held", "O 5.70 11.56 1.45 held", "O -0.54 11.65 1.54 held", "Zr -2.44 2.35 1.90 held", "O 3.25 11.77 1.93 held", "Zr 4.50 10.01 2.15 held", "Zr 1.33 11.24 2.43 held", "O 2.47 9.44 2.14 held", "Zr 1.26 7.76 2.43 held", "O 0.90 13.26 2.95 held", "O -0.56 2.26 3.15 held", "O -3.38 3.10 3.50 held", "O 4.44 10.36 4.14", "O 1.72 11.32 4.53", "O 0.92 7.72 4.76", "Zr 0.56 13.19 5.08", "O 4.92 7.87 5.25", "Zr -0.27 2.32 5.33", "Zr -3.36 3.58 5.50", "O -2.22 1.74 5.59", "Zr 3.49 11.27 5.78", "O 2.47 9.26 6.10", "O 2.34 13.11 6.30", "O 5.22 10.36 6.66", "O -0.21 2.78 7.38", "O -3.04 3.65 7.67", "O 3.09 11.16 7.89", "Zr 2.15 9.16 8.21", "O 0.84 7.58 8.40", "Zr 2.74 13.18 8.47", "Zr 5.19 10.72 8.71", "O 0.78 12.59 8.71", "Zr -1.31 3.57 8.98", "O -2.22 1.61 9.00", "O 3.91 9.13 9.24", "O 1.09 9.96 9.91", "O -0.16 14.14 10.90", "C -0.18 13.07 11.60", "O -0.28 11.88 11.19", "C -0.06 13.28 13.09", "C 0.69 14.33 13.63", "F 1.36 15.21 12.84", "C 0.82 14.52 15.00", "F 1.57 15.53 15.49", "C 0.17 13.65 15.88", "F 0.29 13.83 17.21", "C -0.61 12.61 15.38", "F -1.29 11.82 16.22", "C -0.71 12.44 14.00", "F -1.54 11.46 13.57", "O 1.74 6.24 10.68", "C 0.73 6.68 11.33", "O -0.40 6.98 10.83", "C 0.89 6.87 12.80", "C 1.61 5.96 13.59", "F 2.18 4.86 13.03", "C 1.74 6.11 14.96", "F 2.43 5.21 15.69", "C 1.16 7.21 15.59", "F 1.29 7.38 16.92", "C 0.44 8.14 14.84", "F -0.12 9.21 15.44", "C 0.31 7.96 13.46", "F -0.36 8.91 12.77", "O -2.03 3.24 11.10", "C -3.10 2.63 11.43", "O -4.10 2.39 10.68", "C -3.20 2.15 12.85", "C -3.83 0.94 13.16", "F -4.27 0.11 12.19", "C -3.99 0.50 14.47", "F -4.59 -0.68 14.73", "C -3.50 1.28 15.52", "F -3.65 0.86 16.79", "C -2.85 2.49 15.25", "F -2.39 3.24 16.26", "C -2.71 2.91 13.93", "F -2.13 4.10 13.72", "H 0.35 2.22 10.78", "H -1.65 8.98 10.51", "H 1.46 10.31 10.74"]}, "run_times": ["rev-vdW-DF2 relaxation of a molecule in VASP, with the learned potential PET-MAD-S choosing the steps, 2 runs (15 atoms): 304 to 451 s each on 32 vCPUs (AMD EPYC).", "single points of a molecule in VASP, in rev-vdW-DF2, optB88-vdW, BEEF-vdW (15 atoms): 378 s on 32 vCPUs (AMD EPYC).", "single points of a molecule in VASP, in r²SCAN+rVV10 (15 atoms): 400 s on 32 vCPUs (AMD EPYC).", "search over packings with the learned potential PET-MAD-S and D3, 6 runs (105 to 117 atoms): 960 to 2,224 s each on 32 vCPUs (AMD EPYC, Intel Xeon).", "rev-vdW-DF2 relaxation in VASP, with the learned potential PET-MAD-S choosing the steps, 10 runs (51 to 117 atoms): 452 to 2,592 s each on 32 vCPUs (AMD EPYC, Intel Xeon).", "single points in VASP, in rev-vdW-DF2, optB88-vdW, BEEF-vdW, 3 runs (51 to 117 atoms): 493 to 1,426 s each on 32 vCPUs (AMD EPYC).", "single points in VASP, in r²SCAN+rVV10, 4 runs (36 to 117 atoms): 521 to 4,015 s each on 32 vCPUs (AMD EPYC, Intel Xeon).", "single points in VASP, in rev-vdW-DF2, with spin, 2 runs (51 to 117 atoms): 562 to 1,225 s each on 32 vCPUs (AMD EPYC, Intel Xeon).", "search over packings with the learned potential PET-MAD-S and D3, 6 runs (47 to 51 atoms): 228 to 435 s each on 16 vCPUs (AMD EPYC).", "rev-vdW-DF2 relaxation in VASP, with the learned potential PET-MAD-S choosing the steps, 2 runs (36 atoms): 635 to 966 s each on 16 vCPUs (AMD EPYC).", "single points in VASP, in rev-vdW-DF2, optB88-vdW, BEEF-vdW (36 atoms): 695 s on 16 vCPUs (Intel Xeon)."]}